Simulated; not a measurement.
{"material": "R-3m RbHoO₂(10-14) on Ama2 Sr₂SnS₄(100)", "family": "junctions of semiconductors and insulators", "design": {"substrate": "Sr2SnS4", "film": "RbHoO2", "fit": 1}, "method": "One abrupt interface between two stoichiometric slabs in vacuum, at 0 K, with the film strained to the substrate. Indices are on the axes of each space group's standard setting. Each crystal was relaxed beforehand in r²SCAN+rVV10 in VASP. The learned potential PET-MAD ranked its faces and endings, and with D3 chose the arrangement, and but for magnetic metals and some other magnets set the film's thinning and inner displacements and each slab's far face, which DFT holds as they are. r²SCAN+rVV10 in our DFT code (PAW, 480 eV, dipole correction) relaxed up to 6 Å on each side of the interface, and the same atoms of each slab alone, for up to three pairs of endings. The values are those of the pair with the highest work of separation less the cost of its two cuts, which is the potential's less what the bare slabs gain in DFT. Band edges are those of the unstrained bulk crystals in HSE06, plus any spin–orbit shift from r²SCAN in VASP, lined up by the atoms' potentials in each slab's middle, and followed to the interface along any field there.", "check_against_measurements": {"summary": "The valence offsets were compared with published measurements on 103 pairs, whatever face was measured, and the conduction offsets on 40, many of them derived from measured gaps. They were 0.91 and 0.93 eV off (root mean square). Half of the valence offsets were within 0.38 eV, but 19 missed by over 1 eV, and the worst by 3.9 eV. Sorted afterwards, those with a face that is said to be made neutral by a partly filled plane, or with a warning of a field, did no better than predicting no change, and those with a gap of over 6 eV were about 1.2 eV off. The work and the dipole are unchecked. About a fifth of the library was added after this comparison: most of its magnets, ordered alloys and semimetals, every crystal of over 24 atoms, and those with Pr, Nd or a noble gas.", "properties": {"valence offset": {"bar": "missed, with a mean error in a change of 0.92 eV, against a bar of 0.35 and 1.76 for predicting no change", "least_change_taken_as_resolved": "0.95 eV"}, "conduction offset": {"bar": "missed, with a mean error in a change of 0.70 eV, against a bar of 0.35 and 1.42 for predicting no change", "least_change_taken_as_resolved": "0.95 eV"}}}, "known_limit": "Where our DFT code holds a lanthanide's 4f shell in the core, it uses pslibrary's PAW files with an added f projector. That projector was set by agreement with VASP, so a repeat in VASP isn't wholly independent.", "warnings": ["The 4f electrons of Ho are held in the core, as for a trivalent atom, by pslibrary's PAW files with an added f projector that was set by agreement with VASP.", "Nothing tests how far the two crystals would react in time, or whether this interface could be grown. Other faces, endings or oxygen contents can give very different values."], "caution": "Some of these results are doubtful; see the notes after them.", "substrate": {"formula": "Sr2SnS4", "space_group": "Ama2", "lattice_lengths_A": [9.994, 10.327, 7.275], "face": "(100)", "cells_in_the_ending": 2, "outer_planes_before_relaxing": "Sr, S₂ at 0.5 Å, Sr₂Sn₂S₄ at 2.5 Å", "on_the_relaxed_bare_face": "each element's outermost atom lies at a depth of 0.0 Å for Sr, 0.2 Å for S and 2.0 Å for Sn", "hse06_gap_eV": 3.59, "r2scan_rvv10_gap_without_spin_orbit_coupling_eV": 3.03, "spin_orbit_coupling_included": true, "bare_ionisation_energy_eV": 5.59, "bare_electron_affinity_eV": 2.01}, "film": {"formula": "RbHoO2", "space_group": "R-3m", "lattice_lengths_A": [3.446, 3.446, 19.424], "face": "(10-14)", "cells_in_the_ending": 1, "outer_planes_before_relaxing": "RbHoO, O at 0.5 Å, RbHoO at 2.7 Å", "on_the_relaxed_bare_face": "each element's outermost atom lies at a depth of 0.0 Å for Rb, 0.3 Å for O and 0.6 Å for Ho", "note": "The lattice lengths are the unstrained crystal's, and the bare levels the strained film's.", "hse06_gap_eV": 5.06, "r2scan_rvv10_gap_without_spin_orbit_coupling_eV": 4.07, "spin_orbit_coupling_included": true, "bare_ionisation_energy_eV": 4.32, "bare_electron_affinity_eV": -0.74}, "fit": "3 cells of RbHoO₂(10-14) on 2 of Sr₂SnS₄(100), with [20-2-1] along [001], in 75.1 Å² and 152 atoms; the film is strained by −0.1% and −4.3% in the plane and +2.0% along its normal", "values": {"valence_offset_eV": 0.73, "conduction_offset_eV": 2.21, "work_of_separation_J_per_m2": 0.6, "shortest_distance_across_A": 2.3, "interface_dipole_eV": -0.54, "alignment": "staggered (type II), with the lower conduction edge in Sr₂SnS₄ and the higher valence edge in RbHoO₂"}, "standard_errors": {}, "definitions": {"valence_offset_eV": "The film's valence edge less the substrate's.", "conduction_offset_eV": "The film's conduction edge less the substrate's.", "work_of_separation_J_per_m2": "The energy to part the interface into two relaxed slabs, with the film still strained.", "shortest_distance_across_A": "The shortest distance between an atom of the substrate and one of the film.", "interface_dipole_eV": "How far joining raises the film's levels against the substrate's, from where a common vacuum level puts them."}, "search": ["the learned potential PET-MAD, with D3's dispersion, relaxed 32 placings, and has a work of separation of 0.67 J/m² for this one", "Sr₂SnS₄(100) is made neutral by a partly filled outer plane, and ends, before relaxing and in 2 cells of its face, in Sr, S₂ at 0.5 Å, Sr₂Sn₂S₄ at 2.5 Å", "RbHoO₂ ends, before relaxing and in one cell of its face, in RbHoO, O at 0.5 Å, RbHoO at 2.7 Å", "the potential has no spin, and was given Y in place of Ho"], "other_endings": [], "bonding": "shortest distance across 2.30 Å (O–Sr, the film's atom first); contacts within 1.17 times their covalent radii and 0.7 Å of both atoms' shortest: O–Sr 1.3 per nm² at 2.30 Å, Ho–S 1.3 per nm² at 3.21 Å, Rb–S 2.7 per nm² at 3.25–3.41 Å, Rb–Sr 1.3 per nm² at 4.78 Å", "structure": {"cell_A": [[4.19, 5.947, 0.0], [-8.442, 5.947, 0.0], [0.0, 0.0, 56.0]], "symbols": "Sr S S Sr Sn S S Sr Sn S S S S Sr Sr S S Sr Sn S S Sr Sn S S S S Sr Sr S S Sr Sn S S Sr Sn S S S S Sr Sr S S Sr Sn S S Sr Sn S S S S Sr O Rb Ho O O Rb Ho O O Rb Ho O O Rb Ho O O Rb Ho O O Rb Ho O O Rb Ho O O Rb Ho O O Rb Ho O O Rb Ho O O Rb Ho O O Rb Ho O O Rb Ho O O Rb Ho O O Rb Ho O O Rb Ho O O Rb Ho O O Rb Ho O O Rb Ho O O Rb Ho O O Rb Ho O O Rb Ho O O Rb Ho O O Rb Ho O", "substrate_atoms": 56, "positions_from_the_learned_potential_A": [[-4.18, 11.74, 7.56], [-5.47, 6.17, 7.85], [1.4, 6.45, 7.73], [0.52, 4.48, 9.8], [-4.41, 7.52, 9.53], [0.22, 1.63, 9.67], [-4.81, 9.91, 9.66], [-5.49, 4.1, 10.06], [-2.21, 1.81, 9.65], [-2.03, 7.35, 9.39], [-2.57, 4.15, 9.62], [-5.09, 6.59, 11.66], [1.19, 6.66, 11.66], [0.01, 0.02, 12.13], [-2.13, 6.02, 12.09], [-0.51, 3.34, 12.69], [-2.63, 9.28, 12.69], [-4.58, 8.02, 14.64], [0.32, 4.46, 14.64], [-7.08, 6.63, 14.64], [2.67, 4.9, 14.64], [-2.45, 2.07, 14.64], [-5.99, 4.46, 14.64], [-0.76, 6.63, 14.64], [-3.64, 4.9, 14.64], [-0.51, 3.34, 16.59], [-2.63, 9.28, 16.59], [4.19, 5.94, 17.14], [-2.13, 5.94, 17.14], [-5.13, 6.59, 17.69], [1.19, 6.59, 17.69], [0.65, 4.34, 19.64], [-4.35, 7.75, 19.64], [0.18, 1.51, 19.64], [-4.73, 10.11, 19.64], [-5.66, 4.34, 19.64], [-2.22, 1.81, 19.64], [-1.94, 7.46, 19.64], [-2.61, 4.17, 19.64], [-5.15, 6.56, 21.58], [1.23, 6.56, 21.6], [-8.35, 5.99, 22.16], [-2.1, 5.95, 22.14], [-0.33, 3.33, 22.67], [-2.72, 9.32, 22.53], [-4.95, 8.14, 24.12], [0.27, 4.4, 24.76], [-7.15, 6.48, 24.95], [2.58, 4.92, 24.9], [-2.39, 1.98, 24.3], [-1.98, 10.26, 24.62], [-0.69, 6.62, 24.68], [-3.8, 4.67, 24.47], [-0.91, 3.28, 26.56], [-2.96, 8.81, 26.25], [-2.43, 5.93, 26.75], [0.44, 6.23, 48.05], [0.57, 3.42, 48.44], [2.64, 6.36, 47.73], [-2.07, 2.67, 47.58], [2.69, 6.43, 45.56], [-0.01, 5.6, 45.33], [-2.04, 2.71, 45.27], [0.18, 2.87, 44.92], [-2.08, 2.66, 42.93], [2.27, 5.83, 42.64], [0.17, 2.86, 42.64], [-0.38, 5.04, 42.34], [0.18, 2.89, 40.34], [-2.47, 2.1, 40.04], [-0.37, 5.07, 40.04], [1.88, 5.27, 39.74], [-0.36, 5.1, 37.75], [-0.2, 2.33, 37.45], [1.9, 5.3, 37.45], [1.34, 7.48, 37.15], [1.91, 5.34, 35.15], [-0.75, 4.55, 34.86], [1.35, 7.52, 34.86], [-0.58, 1.77, 34.56], [1.34, 7.5, 32.59], [1.55, 4.78, 32.08], [-0.63, 1.71, 32.19], [-1.17, 3.94, 31.87], [-0.62, 1.73, 29.91], [-4.65, 10.81, 28.33], [-6.78, 7.95, 29.7], [1.08, 4.14, 29.47], [-2.37, 8.21, 48.05], [-2.25, 5.4, 48.44], [-0.18, 8.34, 47.73], [-4.88, 4.65, 47.58], [-0.13, 8.41, 45.56], [-2.82, 7.58, 45.33], [-4.85, 4.69, 45.27], [-2.64, 4.85, 44.92], [-4.9, 4.64, 42.93], [-0.55, 7.82, 42.64], [-2.64, 4.84, 42.64], [-3.2, 7.02, 42.34], [-2.63, 4.87, 40.34], [-5.28, 4.08, 40.04], [-3.19, 7.05, 40.04], [-0.93, 7.25, 39.74], [-3.18, 7.09, 37.75], [-3.01, 4.31, 37.45], [-0.92, 7.29, 37.45], [-1.48, 9.47, 37.15], [-0.91, 7.32, 35.15], [-3.56, 6.53, 34.86], [-1.46, 9.5, 34.86], [-3.4, 3.75, 34.56], [-1.47, 9.47, 32.57], [-1.24, 6.76, 32.03], [-3.42, 3.69, 32.22], [-3.96, 5.93, 31.98], [-3.43, 3.71, 29.94], [1.07, 6.93, 28.72], [-1.11, 3.91, 29.63], [-1.87, 6.01, 29.02], [-5.19, 10.19, 48.05], [-5.06, 7.38, 48.44], [-2.99, 10.32, 47.73], [-7.7, 6.63, 47.58], [-2.94, 10.4, 45.56], [-5.63, 9.56, 45.33], [-7.67, 6.68, 45.27], [-5.45, 6.84, 44.92], [-7.71, 6.62, 42.93], [-3.36, 9.8, 42.64], [-5.45, 6.82, 42.64], [-6.01, 9.0, 42.34], [-5.44, 6.86, 40.34], [-8.1, 6.07, 40.04], [-6.0, 9.04, 40.04], [-3.74, 9.23, 39.74], [-5.99, 9.07, 37.75], [-5.83, 6.3, 37.45], [-3.73, 9.27, 37.45], [-4.29, 11.45, 37.15], [-3.72, 9.3, 35.15], [-6.37, 8.51, 34.86], [-4.28, 11.48, 34.86], [-6.21, 5.73, 34.56], [-4.28, 11.48, 32.61], [-4.13, 8.79, 32.1], [-6.28, 5.68, 32.24], [-6.81, 7.89, 31.91], [-6.23, 5.7, 29.96], [-1.88, 8.95, 29.28], [-4.03, 5.95, 29.83], [-4.57, 8.02, 29.42]], "relaxed_positions_A": [[-4.18, 11.74, 7.56], [-5.47, 6.17, 7.85], [1.4, 6.45, 7.73], [0.52, 4.48, 9.8], [-4.41, 7.52, 9.53], [0.22, 1.63, 9.67], [-4.81, 9.91, 9.66], [-5.49, 4.1, 10.06], [-2.21, 1.81, 9.65], [-2.03, 7.35, 9.39], [-2.57, 4.15, 9.62], [-5.09, 6.59, 11.66], [1.19, 6.66, 11.66], [0.01, 0.02, 12.13], [-2.13, 6.02, 12.09], [-0.51, 3.34, 12.69], [-2.63, 9.28, 12.69], [-4.58, 8.02, 14.64], [0.32, 4.46, 14.64], [-7.08, 6.63, 14.64], [2.67, 4.9, 14.64], [-2.45, 2.07, 14.64], [-5.99, 4.46, 14.64], [-0.76, 6.63, 14.64], [-3.64, 4.9, 14.64], [-0.51, 3.34, 16.59], [-2.63, 9.28, 16.59], [4.19, 5.94, 17.14], [-2.13, 5.94, 17.14], [-5.13, 6.59, 17.69], [1.19, 6.59, 17.69], [0.65, 4.34, 19.64], [-4.35, 7.75, 19.64], [0.18, 1.51, 19.64], [-4.73, 10.11, 19.64], [-5.66, 4.34, 19.64], [-2.22, 1.81, 19.64], [-1.94, 7.46, 19.64], [-2.61, 4.17, 19.64], [-5.15, 6.57, 21.56], [1.21, 6.58, 21.58], [-8.38, 6.0, 22.2], [-2.11, 5.96, 22.17], [-0.39, 3.36, 22.63], [-2.69, 9.34, 22.54], [-4.87, 8.11, 24.2], [0.29, 4.43, 24.71], [-7.16, 6.52, 24.91], [2.61, 4.93, 24.8], [-2.37, 2.03, 24.37], [-1.98, 10.3, 24.64], [-0.69, 6.66, 24.65], [-3.8, 4.76, 24.53], [-0.84, 3.33, 26.53], [-2.91, 8.88, 26.31], [-2.36, 5.97, 26.83], [0.44, 6.19, 47.96], [0.56, 3.38, 48.36], [2.63, 6.32, 47.64], [-2.07, 2.63, 47.49], [2.68, 6.39, 45.47], [-0.01, 5.56, 45.24], [-2.04, 2.67, 45.19], [0.18, 2.83, 44.84], [-2.09, 2.62, 42.85], [2.27, 5.8, 42.55], [0.17, 2.82, 42.55], [-0.39, 5.0, 42.25], [0.18, 2.85, 40.26], [-2.47, 2.06, 39.96], [-0.37, 5.03, 39.96], [1.88, 5.23, 39.66], [-0.36, 5.07, 37.66], [-0.2, 2.29, 37.37], [1.9, 5.27, 37.37], [1.34, 7.45, 37.07], [1.9, 5.3, 35.07], [-0.75, 4.51, 34.77], [1.35, 7.48, 34.77], [-0.58, 1.73, 34.47], [1.35, 7.48, 32.5], [1.55, 4.74, 32.12], [-0.62, 1.68, 32.16], [-1.16, 3.91, 31.85], [-0.59, 1.73, 29.88], [-4.64, 10.82, 28.52], [-6.76, 7.93, 29.72], [1.1, 4.1, 29.5], [-2.38, 8.17, 47.96], [-2.25, 5.36, 48.36], [-0.18, 8.3, 47.64], [-4.89, 4.61, 47.49], [-0.13, 8.38, 45.47], [-2.82, 7.54, 45.24], [-4.86, 4.66, 45.19], [-2.64, 4.82, 44.84], [-4.9, 4.6, 42.85], [-0.55, 7.78, 42.55], [-2.64, 4.8, 42.55], [-3.2, 6.98, 42.25], [-2.63, 4.84, 40.26], [-5.28, 4.04, 39.96], [-3.19, 7.02, 39.96], [-0.93, 7.21, 39.66], [-3.18, 7.05, 37.66], [-3.02, 4.28, 37.37], [-0.92, 7.25, 37.37], [-1.48, 9.43, 37.07], [-0.91, 7.28, 35.07], [-3.56, 6.49, 34.77], [-1.46, 9.46, 34.77], [-3.4, 3.71, 34.47], [-1.46, 9.45, 32.48], [-1.25, 6.72, 32.08], [-3.41, 3.66, 32.19], [-3.96, 5.91, 31.93], [-3.4, 3.72, 29.9], [1.06, 6.92, 28.96], [-1.08, 3.89, 29.68], [-1.83, 6.0, 29.07], [-5.19, 10.16, 47.96], [-5.07, 7.35, 48.36], [-2.99, 10.29, 47.64], [-7.7, 6.59, 47.49], [-2.94, 10.36, 45.47], [-5.64, 9.53, 45.24], [-7.67, 6.64, 45.19], [-5.45, 6.8, 44.84], [-7.71, 6.59, 42.85], [-3.36, 9.76, 42.55], [-5.46, 6.79, 42.55], [-6.01, 8.97, 42.25], [-5.45, 6.82, 40.26], [-8.1, 6.03, 39.96], [-6.0, 9.0, 39.96], [-3.75, 9.2, 39.66], [-5.99, 9.03, 37.66], [-5.83, 6.26, 37.37], [-3.73, 9.23, 37.37], [-4.29, 11.41, 37.07], [-3.72, 9.26, 35.07], [-6.38, 8.47, 34.77], [-4.28, 11.44, 34.77], [-6.21, 5.69, 34.47], [-4.27, 11.45, 32.53], [-4.14, 8.75, 32.11], [-6.28, 5.65, 32.2], [-6.8, 7.86, 31.87], [-6.21, 5.69, 29.92], [-1.87, 8.93, 29.39], [-4.02, 5.92, 29.83], [-4.56, 7.99, 29.39]], "largest_force_eV_per_A": 0.071}, "notes_on_the_results": {"warnings": ["Sr₂SnS₄'s bare levels, and so the dipole, are those of its partly filled plane, and may be far from a real surface's. So may the line-up, where the crystals hardly bond.", "In the slab of RbHoO₂, the elements' potentials have shifted from the bulk's by amounts that differ by 0.28 eV, and their mean places its edges."]}, "run_times": ["structure search with the learned potential PET-MAD and D3 (152 atoms): 298 s on 16 vCPUs (AMD EPYC).", "r²SCAN+rVV10 potentials and edges of a bulk crystal in our DFT code, 2 runs (4 to 14 atoms): 5 to 10 s each on 16 vCPUs (AMD EPYC).", "HSE06 band edges of a bulk crystal in our DFT code (14 atoms): 14 s on 16 vCPUs (AMD EPYC).", "HSE06 band edges of a bulk crystal in our DFT code (4 atoms): 18 s on 16 vCPUs (AMD EPYC).", "r²SCAN+rVV10 relaxation of a slab in our DFT code, 3 runs (56 to 152 atoms): 28 to 984 s each on 16 vCPUs (AMD EPYC, Intel Xeon).", "r²SCAN+rVV10 single point of a slab in our DFT code, 3 runs (56 to 152 atoms): 44 to 805 s each on 16 vCPUs (Intel Xeon)."]}